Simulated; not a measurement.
{"series": "The size of Si on a site of P in crystals with a gap, at the charge -1", "what_changes": "the host", "about": "These values are gathered from the members' own records, and the series may have further members that aren't given here. A pair of members is compared in the methods that have both. The methods disagree on it if two put it in opposite orders, each by more than any stated margin, and it's otherwise too close to tell if one is within that margin. Signs are counted likewise. A percentage is null where the mean size is within the margin. Agreement between methods doesn't show that they're right.", "quantities": [{"quantity": "the relaxation volume with the Fermi level tied to the valence band's edge, in Å³", "methods_and_checks": ["Plane-wave PAW DFT, from supercells' stresses, with each method on its own lattice. Against measurements, and as a share of their mean size, HSE06 missed the volumes of 12 dopants in Si, Ge, GaAs and diamond by 20% on average, the pressure shifts of 16 levels in Si, Ge, GaAs and InP by 19%, and the traceless dipoles of 6 defects in Si and diamond by 26%, with every clear sign right. Most of those levels' shifts are largely the band's own. No other host was checked, and so no oxide or nitride."], "members": [{"member": "zinc-blende GaP", "HSE06": 4.1, "DD-r²SCAN": 3.9, "r²SCAN": 3.7}, {"member": "zinc-blende InP", "HSE06": 4.7, "DD-r²SCAN": 4.5, "r²SCAN": 4.4}], "agreement": {"margin": 0.7, "all methods": {"on_each_member's_sign": {"agree": 2, "disagree": 0}, "on_each_pair's_order": {"agree": 0, "disagree": 0, "too_close_to_tell": 1}}, "DD-r²SCAN against HSE06": {"on_each_member's_sign": {"agree": 2, "disagree": 0}, "on_each_pair's_order": {"agree": 0, "disagree": 0, "too_close_to_tell": 1}, "mean_difference": -0.2, "mean_absolute_difference_as_percent_of_the_mean_size": 4.5, "mean_absolute_difference_in_changes_between_members_as_percent_of_their_mean_size": null}, "r²SCAN against HSE06": {"on_each_member's_sign": {"agree": 2, "disagree": 0}, "on_each_pair's_order": {"agree": 0, "disagree": 0, "too_close_to_tell": 1}, "mean_difference": -0.35, "mean_absolute_difference_as_percent_of_the_mean_size": 8.0, "mean_absolute_difference_in_changes_between_members_as_percent_of_their_mean_size": null}}}]}